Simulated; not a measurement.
{"film": "amorphous In–Si–Zn oxide (In:Si:Zn = 3:1:2)", "defect": "an oxygen vacancy", "series": "Oxygen vacancies in amorphous In–Si–Zn oxide (In:Si:Zn = 3:1:2), from site to site", "method": "Plane-wave PAW DFT in our DFT code, at the one k-point (¼, ¼, ¼) and at the film's own fixed lattice. r²SCAN found the structures, with the middle of a smooth cutoff at 330 eV in the searches and then at 540 eV. HSE06, DD-PBE0 and HISS are single points at those structures, at 510 eV. DD-PBE0 has 1/ε∞ = 0.282 of exact exchange, by the film's calculated ε∞, and HISS is a double range-separated hybrid. An even number of electrons was relaxed without spin, and then tested for a lower magnetic state in r²SCAN, but in the hybrids only at saddles with a narrow gap. \"HSE06, relaxed\" is no single point, but has each structure converged again in HSE06. At each charge DFT relaxed starting structures about the site, and for a full shell that stayed there a learned potential proposed more. The lowest form at the site was taken, which needn't be the lowest in the cell. Where hops were searched, it then settled, step by step, into any lower minimum that it reaches with its electrons kept, either over less than 0.2 eV or, if that minimum is no hop away, by a way no higher than its lowest hop. Values are for the settled form unless they say otherwise. A vacancy lies at that O site of the perfect film which is left over when all O are matched to those by the least movement, so it can move while trapped electrons stay on some of the same metals. An ionised one often settles at another site, and its main level then includes that move. Annealing, which wasn't done, would let an ionised one find lower sites and the glass close up further about it, and so raise its levels. Where no other start held two electrons, some moved metals or an O by 1 to 3 Å to make room for them, and how fast such a form arises is unknown. A hop moves an O or H by over 1.5 Å to another site, or changes what an H is bonded to. It keeps any trapped electrons at every minimum and saddle on its way, and in r²SCAN has a barrier back of at least 0.15 eV. Its barrier is r²SCAN's highest saddle over the start, with no zero-point energy or correction for images. Where it has several, those within 0.1 eV of that one were tested too, and some lower ones, as where its prefactor is large. Its rate adds the waiting time over any of them that lengthens the wait by a quarter or more in some method. An untested one may still be the slowest. A rate is along that one way, and counts no time in any minimum but the start. A hop's end may fall further. A single hop may be undone, so these aren't the activation energies of diffusion. Climbing-image nudged elastic bands (NEBs) ran towards the likeliest neighbouring minima. A saddle was sought at each hump, and any that converged was relaxed down both sides, until saddles, or NEBs with no hump, joined the two ends, or a few rounds had run. The lowest hops found are given, with each sort of end in turn. Rates are from harmonic transition-state theory with quantum modes and no thermal expansion, times Skodje and Truhlar's tunnelling factor for a parabolic barrier. A prefactor is one saddle's rate divided by exp(−barrier/kT), so it includes the zero-point energy, which the barrier leaves out. Every method's rate has r²SCAN's prefactor, in which any other mode within 15 cm⁻¹ of zero counts as 15. The modes are the whole cell's, at the lower cutoff. Structures and charges are r²SCAN's. A metal counts as bonded to O and to H within 2.65 and 2.45 Å for In, 2.15 and 1.95 Å for Si and 2.5 and 2.25 Å for Zn. A bond to O is broken or made if it passes that by 0.15 Å on both sides. Coordinates are in Å from the O, the vacant site, the H or the middle of two H.", "film's_making": "The film is modelled by 6 cubic and periodic cells of 145 atoms, with no surface and no hydrogen of their own. They're fully oxidised (In at +3, Si at +4, Zn at +2), so no cation dopes them, and they have no carriers. A learned potential cooled each from a melt, at 30 K/ps from 1,900 to 700 K, at no pressure. Its cations began mixed at random, and cells so small can't show whether they would separate. r²SCAN relaxed the cells to zero pressure, though a cube keeps a shear stress, mostly of 1 to 2 GPa, and aged them: it put a vacancy (neutral, and +2) or a proton at each O, or a hydride beside each metal atom, relaxed, undid that and relaxed again, and kept forms that were over 0.04 eV lower with no O–O or metal–metal bond. A wider search can still find lower ones. A sputtered or ALD film isn't made so, and its structure may differ.", "known_errors": "A random sample of defects was repeated, across some tens of amorphous oxides of In or Sn with various other cations. At the same structures, 55 r²SCAN barriers differed in VASP by 0.04 eV (root mean square; 5% of their mean). Against the RPA at the same structures, 227 barriers differed by 14% of their mean in r²SCAN, 8% in HSE06, 7% in DD-PBE0 and 18% in HISS (root mean squares). On average r²SCAN's were 7% lower, and HISS's 7% higher. The following tests are of the same methods in amorphous In–Ga–Zn oxides, and not in this film. At 34 sites r²SCAN's search was repeated with twice the effort and another seed. Of their 50 lowest barriers, 37 stayed within 0.05 eV. The rest moved by a median of 24%, and three several-fold, mostly as the defect began in another form. At the full cutoff and with opposite finite differences, 12 hops' r²SCAN prefactors moved by 0.08 of a decade (root mean square; 20%), but the harmonic approximation itself wasn't tested. Converged again in cells eight times as large, in r²SCAN at the lower cutoff, 61 barriers moved by 0.10 eV (root mean square; 12% of their mean), and most where the defect rearranges the film widely. Nine more had saddles whose filled level lay over r²SCAN's conduction edge or within 0.3 eV of it, and at least four of those ionised. Even with their electrons kept at the defect, the nine fell by 25% on average (17% in HSE06 at those structures), and two by over 75%. ", "lab_check": "Nothing that this method gives for defects in this film has been checked against measurements. Against six measured amorphous oxides with Sn or Mg, HSE06's gaps were on average 31% too narrow, and HISS's and DD-PBE0's 12 and 15% off (root mean squares). What follows is of the same method in oxides of In, Ga and Zn alone. We found no measured barrier or rate that is known to be this defect's, so these values are unchecked. Models of films' anneals and transistors' drift that were built on like calculations have missed their tests against measurements.", "cell": {"atoms": "In30 Si10 Zn20 O85", "side_Å": 12.18, "film's_density_g/cm³": 5.81}, "site": "cell 1, site 92 (In4), an O that was chosen at random, apart from its cell's others", "charges": [{"charge": "+2", "start": {"vacant_O_site_in_the_perfect_film": {"its_metals_(and_how_many_O_each_has)": "In at 2.11 Å (5 O), In at 2.13 Å (6 O), In at 2.19 Å (6 O), In at 2.39 Å (5 O)", "Bader_charge_e": -1.29, "electron's_potential_energy_over_the_mean_at_O_eV": 0.4}}, "search": "11 relaxations at neighbouring places, 23 NEBs and 25 saddles", "hops": [{"hop": "the vacancy moves", "saddles_on_the_way": 1, "film's_change": {"furthest_move": "O by 2.09 Å", "move_over_0.5_Å": "6 O, 1 Si and 2 Zn", "bonds_broken": "2 In–O, 1 Si–O and 7 Zn–O", "bonds_made": "4 In–O and 4 Zn–O"}, "saddle": {"its_unstable_mode_moves_most": "O", "moving_O's_metals": "Si at 1.63 Å (4 O), In at 2.13 Å (5 O)", "atoms_within_3.5_Å_of_the_moving_O_xyz": "O 0.00 0.00 0.00; Si 0.50 -0.65 1.40; In 1.04 1.49 -1.11; O 0.07 0.47 2.51; O -0.35 -2.09 1.55; In -2.60 0.12 -0.62; O 0.70 0.13 -2.62; O 2.06 -1.02 1.64; Zn 0.91 -1.69 -2.09; O -2.58 -0.32 1.39; O -0.61 -2.69 -1.09; O -2.04 -0.92 -2.29; O 2.01 2.49 0.49; In -1.88 1.44 2.30; Si -0.18 -3.29 0.41; O -0.07 3.22 -1.30", "imaginary_wavenumber_cm⁻¹": 112}, "end": {"metals_about_the_emptied_site": "Si2Zn"}, "end_over_the_start_eV": {"r²SCAN": -0.57, "HSE06": -0.56, "DD-PBE0": -0.57, "HISS": -0.63, "HSE06, relaxed": -0.56}, "barrier_eV": {"r²SCAN": 0.38, "HSE06": 0.39, "DD-PBE0": 0.4, "HISS": 0.37, "HSE06, relaxed": 0.37}, "barrier's_range_across_methods": {"eV": 0.03, "percent_of_their_mean": 7}, "zero-point_change_eV": -0.02, "rates": {"100 °C": {"prefactor_THz": 180.0, "log10_of_the_rate_per_second": {"r²SCAN": 9.2, "HSE06": 9.0, "DD-PBE0": 8.9, "HISS": 9.3, "HSE06, relaxed": 9.3}, "range_in_decades": 0.4}, "250 °C": {"prefactor_THz": 180.0, "log10_of_the_rate_per_second": {"r²SCAN": 10.6, "HSE06": 10.5, "DD-PBE0": 10.4, "HISS": 10.7, "HSE06, relaxed": 10.7}, "range_in_decades": 0.3}, "400 °C": {"prefactor_THz": 180.0, "log10_of_the_rate_per_second": {"r²SCAN": 11.4, "HSE06": 11.4, "DD-PBE0": 11.3, "HISS": 11.5, "HSE06, relaxed": 11.5}, "range_in_decades": 0.2}}}, {"hop": "the vacancy moves", "saddles_on_the_way": 2, "film's_change": {"furthest_move": "O by 2.06 Å", "move_over_0.5_Å": "7 O, 2 Zn and 1 In", "bonds_broken": "4 In–O, 1 Si–O and 5 Zn–O", "bonds_made": "6 In–O and 2 Zn–O"}, "saddle": {"its_unstable_mode_moves_most": "O", "moving_O's_metals": "In at 2.07 Å (5 O), In at 2.08 Å (6 O), In at 2.52 Å (5 O), In at 2.53 Å (5 O)", "atoms_within_3.5_Å_of_the_moving_O_xyz": "O 0.00 0.00 0.00; In 0.39 1.35 1.51; In 1.68 -1.22 -0.15; In 0.61 1.42 -2.00; In -1.40 -2.11 -0.03; O -2.67 -0.54 -0.64; O 0.39 -2.59 -1.20; O 2.53 0.10 1.38; O 1.53 -0.37 -2.43; O -1.49 1.39 -2.27; O -1.48 2.32 1.66; Si -2.42 0.07 -2.16; O 0.03 0.38 3.33", "imaginary_wavenumber_cm⁻¹": 124}, "end": {"metals_about_the_emptied_site": "In3"}, "end_over_the_start_eV": {"r²SCAN": 0.05, "HSE06": 0.24, "DD-PBE0": 0.26, "HISS": 0.3, "HSE06, relaxed": 0.22}, "barrier_eV": {"r²SCAN": 0.68, "HSE06": 0.9, "DD-PBE0": 0.93, "HISS": 1.01, "HSE06, relaxed": 0.9}, "barrier's_range_across_methods": {"eV": 0.33, "percent_of_their_mean": 38}, "zero-point_change_eV": -0.04, "rates": {"100 °C": {"prefactor_THz": 12.0, "log10_of_the_rate_per_second": {"r²SCAN": 3.9, "HSE06": 0.9, "DD-PBE0": 0.5, "HISS": -0.6, "HSE06, relaxed": 0.9}, "range_in_decades": 4.5}, "250 °C": {"prefactor_THz": 11.0, "log10_of_the_rate_per_second": {"r²SCAN": 6.5, "HSE06": 4.4, "DD-PBE0": 4.1, "HISS": 3.3, "HSE06, relaxed": 4.4}, "range_in_decades": 3.2}, "400 °C": {"prefactor_THz": 10.0, "log10_of_the_rate_per_second": {"r²SCAN": 7.9, "HSE06": 6.3, "DD-PBE0": 6.1, "HISS": 5.4, "HSE06, relaxed": 6.3}, "range_in_decades": 2.5}}}, {"hop": "the vacancy moves", "saddles_on_the_way": 3, "film's_change": {"furthest_move": "O by 2.31 Å", "move_over_0.5_Å": "7 O, 1 In and 1 Zn", "bonds_broken": "2 In–O, 1 Si–O and 4 Zn–O", "bonds_made": "3 In–O and 2 Zn–O"}, "saddle": {"its_unstable_mode_moves_most": "O", "moving_O's_metals": "In at 1.98 Å (5 O), In at 1.98 Å (5 O)", "atoms_within_3.5_Å_of_the_moving_O_xyz": "O 0.00 0.00 0.00; In -0.45 0.35 -1.89; In -0.15 1.19 1.58; O 1.86 0.03 1.89; Si 2.30 -1.21 0.98; O 2.74 -0.87 -0.53; O 1.28 -2.53 1.06; O 1.54 -0.11 -2.74; In 2.63 1.10 -1.35; O -3.19 -0.34 -0.62; O -1.00 -1.38 -2.81; O -2.23 2.05 1.37; O 0.65 -2.89 -1.50; O -1.72 2.11 -1.93", "imaginary_wavenumber_cm⁻¹": 84}, "end": {"metals_about_the_emptied_site": "In3"}, "end_over_the_start_eV": {"r²SCAN": 0.5, "HSE06": 0.62, "DD-PBE0": 0.6, "HISS": 0.54, "HSE06, relaxed": 0.62}, "barrier_eV": {"r²SCAN": 0.76, "HSE06": 0.9, "DD-PBE0": 0.91, "HISS": 0.91, "HSE06, relaxed": 0.9}, "barrier's_range_across_methods": {"eV": 0.16, "percent_of_their_mean": 18}, "zero-point_change_eV": -0.01, "rates": {"100 °C": {"prefactor_THz": 12.0, "log10_of_the_rate_per_second": {"r²SCAN": 2.9, "HSE06": 0.9, "DD-PBE0": 0.9, "HISS": 0.8, "HSE06, relaxed": 0.9}, "range_in_decades": 2.1}, "250 °C": {"prefactor_THz": 13.0, "log10_of_the_rate_per_second": {"r²SCAN": 5.8, "HSE06": 4.4, "DD-PBE0": 4.4, "HISS": 4.3, "HSE06, relaxed": 4.4}, "range_in_decades": 1.5}, "400 °C": {"prefactor_THz": 14.0, "log10_of_the_rate_per_second": {"r²SCAN": 7.5, "HSE06": 6.4, "DD-PBE0": 6.4, "HISS": 6.3, "HSE06, relaxed": 6.4}, "range_in_decades": 1.2}}}]}, {"charge": "0", "start": {"vacant_O_site_in_the_perfect_film": {"its_metals_(and_how_many_O_each_has)": "In at 2.11 Å (5 O), In at 2.13 Å (6 O), In at 2.19 Å (6 O), In at 2.39 Å (5 O)", "Bader_charge_e": -1.29, "electron's_potential_energy_over_the_mean_at_O_eV": 0.4}, "trapped_electrons": {"of_the_highest_filled_level": "In with 3 O has 27% (and gains 0.87 e), In with 5 O has 9% (and gains 0.27 e)", "closest_of_those_metals": "In–In at 2.92 Å, against 3.07 in the perfect film"}}, "search": "12 relaxations at neighbouring places, 20 NEBs and 17 saddles", "ionising": "It can give electrons to the conduction band. In r²SCAN the lowest such way found has its top 1.18 eV over the start. That is only an upper bound, and has no rate, since the band lies well over its true edge at this k-point. That way is lower than any hop that was found at this charge, so in r²SCAN it would probably ionise first.", "hops": [{"hop": "the vacancy moves", "saddles_on_the_way": 2, "film's_change": {"furthest_move": "O by 3.49 Å", "move_over_0.5_Å": "2 O and 1 Zn", "bonds_broken": "2 In–O and 3 Zn–O", "bonds_made": "3 In–O and 1 Zn–O"}, "saddle": {"its_unstable_mode_moves_most": "O", "moving_O's_metals": "In at 1.99 Å (4 O), In at 2.02 Å (5 O)", "atoms_within_3.5_Å_of_the_moving_O_xyz": "O 0.00 0.00 0.00; In -0.81 0.36 -1.78; In 0.20 1.50 1.34; O 2.21 0.36 1.60; In -2.28 -1.27 0.87; O 1.71 -2.19 0.73; Si 2.68 -0.84 0.65; O -2.79 0.15 -1.02; O 3.02 -0.42 -0.84; O -1.83 2.41 1.06; O 1.07 -2.52 -1.88; O -0.34 -0.89 -3.30", "imaginary_wavenumber_cm⁻¹": 169}, "end": {"trapped_electrons": {"of_the_highest_filled_level": "In with 4 O has 38% (and gains 0.95 e), In with 4 O has 4% (and gains 0.11 e)", "closest_of_those_metals": "In–In at 3.34 Å, against 3.32 in the perfect film"}, "metals_about_the_emptied_site": "In3"}, "end_over_the_start_eV": {"r²SCAN": 0.31, "HSE06": 0.3, "DD-PBE0": 0.3, "HISS": 0.26}, "barrier_eV": {"r²SCAN": 1.36, "HSE06": 1.51, "DD-PBE0": 1.63, "HISS": 1.82}, "barrier's_range_across_methods": {"eV": 0.46, "percent_of_their_mean": 29}, "zero-point_change_eV": -0.02, "rates": {"100 °C": {"prefactor_THz": 52.0, "log10_of_the_rate_per_second": {"DD-PBE0": -8.3}}, "250 °C": {"prefactor_THz": 51.0, "log10_of_the_rate_per_second": {"DD-PBE0": -2.0}}, "400 °C": {"prefactor_THz": 50.0, "log10_of_the_rate_per_second": {"DD-PBE0": 1.5}}}, "notes": ["At the saddle, in r²SCAN, HSE06, HISS and relaxed HSE06, the highest filled level lies over the conduction edge or within 0.3 eV of it, so in a larger cell the band may take its electrons."]}], "notes": ["The search went on past any minimum in which its electrons stayed on the same two metals, or in the same lone pair of a Sn, Sb or Ge, and counted that as its own site.", "At the start, relaxing in HSE06 led to another structure, with a move of 0.6 Å, so that has no value."]}], "note_on_the_runs": "A run of rough relaxations has up to four, with the time of all and the steps of the longest.", "run_times": ["rough r²SCAN relaxations of a search, in our DFT code, 6 runs (144 atoms): 277 to 1,618 s each on 4 vCPUs (AMD EPYC, Intel Xeon).", "rough r²SCAN bands, with their saddles and descents, in our DFT code, 43 runs (144 atoms): 149 to 5,141 s each on 4 vCPUs (AMD EPYC, Intel Xeon).", "r²SCAN saddle search and single point, in our DFT code, 5 runs (144 atoms): 171 to 491 s each on 8 vCPUs (AMD EPYC, Intel Xeon).", "single points in HSE06, DD-PBE0, HISS, with the search for lower states, in our DFT code, 8 runs (144 atoms): 34 to 117 s each on one H100.", "HSE06 saddle search and single point, in our DFT code, 4 runs (144 atoms): 24 to 41 s each on one H100.", "r²SCAN relaxation and single point, in our DFT code, 4 runs (144 atoms): 180 to 289 s each on 8 vCPUs (AMD EPYC, Intel Xeon).", "HSE06 relaxation and single point, in our DFT code, 4 runs (144 atoms): 19 to 26 s each on one H100.", "the whole cell's rough r²SCAN force constants, by finite differences, in our DFT code, 6 runs (144 atoms): 114 to 156 s each on one H100."]}